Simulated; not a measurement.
{"material": "I-4 Cu₂ZnGeTe₄(100) on R-3m CuAlO₂(01-12)", "family": "junctions of semiconductors and insulators", "design": {"substrate": "CuAlO2", "film": "Cu2ZnGeTe4", "fit": 1}, "method": "One abrupt interface between two stoichiometric slabs in vacuum, at 0 K, with the film strained to the substrate. Indices are on the axes of each space group's standard setting. Each crystal was relaxed beforehand in r²SCAN+rVV10 in VASP. The learned potential PET-MAD ranked its faces and endings, and with D3 chose the arrangement, and but for magnetic metals and some other magnets set the film's thinning and inner displacements and each slab's far face, which DFT holds as they are. r²SCAN+rVV10 in our DFT code (PAW, 480 eV, dipole correction) relaxed up to 6 Å on each side of the interface, and the same atoms of each slab alone, for up to three pairs of endings. The values are those of the pair with the highest work of separation less the cost of its two cuts, which is the potential's less what the bare slabs gain in DFT. Band edges are those of the unstrained bulk crystals in HSE06, plus any spin–orbit shift from r²SCAN in VASP, lined up by the atoms' potentials in each slab's middle, and followed to the interface along any field there.", "check_against_measurements": {"summary": "The valence offsets were compared with published measurements on 103 pairs, whatever face was measured, and the conduction offsets on 40, many of them derived from measured gaps. They were 0.91 and 0.93 eV off (root mean square). Half of the valence offsets were within 0.38 eV, but 19 missed by over 1 eV, and the worst by 3.9 eV. Sorted afterwards, those with a face that is said to be made neutral by a partly filled plane, or with a warning of a field, did no better than predicting no change, and those with a gap of over 6 eV were about 1.2 eV off. The work and the dipole are unchecked. About a fifth of the library was added after this comparison: most of its magnets, ordered alloys and semimetals, every crystal of over 24 atoms, and those with Pr, Nd or a noble gas.", "properties": {"valence offset": {"bar": "missed, with a mean error in a change of 0.92 eV, against a bar of 0.35 and 1.76 for predicting no change", "least_change_taken_as_resolved": "0.95 eV"}, "conduction offset": {"bar": "missed, with a mean error in a change of 0.70 eV, against a bar of 0.35 and 1.42 for predicting no change", "least_change_taken_as_resolved": "0.95 eV"}}}, "warnings": ["Spin–orbit coupling may close or invert Cu₂ZnGeTe₄'s gap, which these edges don't allow for, so they may be out by a few tenths of an eV.", "Nothing tests how far the two crystals would react in time, or whether this interface could be grown. Other faces, endings or oxygen contents can give very different values."], "caution": "Some of these results are doubtful; see the notes after them.", "substrate": {"formula": "CuAlO2", "space_group": "R-3m", "lattice_lengths_A": [2.834, 2.834, 16.945], "face": "(01-12)", "cells_in_the_ending": 1, "outer_planes_before_relaxing": "O, CuAl at 0.5 Å, O at 1.0 Å, O at 2.4 Å", "on_the_relaxed_bare_face": "each element's outermost atom lies at a depth of 0.0 Å for O, 0.5 Å for Cu and 0.6 Å for Al", "hse06_gap_eV": 3.5, "r2scan_rvv10_gap_without_spin_orbit_coupling_eV": 2.24, "spin_orbit_coupling_included": true, "bare_ionisation_energy_eV": 5.93, "bare_electron_affinity_eV": 2.43}, "film": {"formula": "Cu2ZnGeTe4", "space_group": "I-4", "lattice_lengths_A": [5.994, 5.994, 11.93], "face": "(100)", "cells_in_the_ending": 1, "outer_planes_before_relaxing": "Te₂, Cu₂ZnGe at 1.6 Å, Te₄ at 3.1 Å (the cut goes through a plane of Te₄, and leaves it partly filled, with Te₂)", "on_the_relaxed_bare_face": "each element's outermost atom lies at a depth of 0.0 Å for Te, 1.6 Å for Zn, 1.8 Å for Ge and 1.9 Å for Cu", "note": "The lattice lengths are the unstrained crystal's, and the bare levels the strained film's.", "hse06_gap_eV": 0.39, "r2scan_rvv10_gap_without_spin_orbit_coupling_eV": 0.04, "spin_orbit_coupling_included": true, "bare_ionisation_energy_eV": 4.63, "bare_electron_affinity_eV": 4.24}, "fit": "1 cell of Cu₂ZnGeTe₄(100) on 4 of CuAlO₂(01-12), with [010] along [01-1-1], in 66.7 Å² and 192 atoms; the film is strained by −1.9% and −5.0% in the plane and +4.2% along its normal", "values": {"valence_offset_eV": 1.06, "conduction_offset_eV": -2.04, "work_of_separation_J_per_m2": 0.33, "shortest_distance_across_A": 2.96, "interface_dipole_eV": -0.24, "alignment": "straddling (type I), with the lower conduction edge in Cu₂ZnGeTe₄ and the higher valence edge in Cu₂ZnGeTe₄"}, "standard_errors": {}, "definitions": {"valence_offset_eV": "The film's valence edge less the substrate's.", "conduction_offset_eV": "The film's conduction edge less the substrate's.", "work_of_separation_J_per_m2": "The energy to part the interface into two relaxed slabs, with the film still strained.", "shortest_distance_across_A": "The shortest distance between an atom of the substrate and one of the film.", "interface_dipole_eV": "How far joining raises the film's levels against the substrate's, from where a common vacuum level puts them."}, "search": ["the learned potential PET-MAD, with D3's dispersion, relaxed 32 placings of 2 pairs of endings, and has a work of separation of 0.32 J/m² for this one", "CuAlO₂ ends, before relaxing and in one cell of its face, in O, CuAl at 0.5 Å, O at 1.0 Å, O at 2.4 Å", "Cu₂ZnGeTe₄ ends, before relaxing and in one cell of its face, in Te₂, Cu₂ZnGe at 1.6 Å, Te₄ at 3.1 Å (the cut goes through a plane of Te₄, and leaves it partly filled, with Te₂)"], "other_endings": ["in the same DFT with Cu₂ZnGeTe₄ ending in another arrangement of the same planes, which ranks 0.15 J/m² behind: valence offset +0.80 eV, conduction offset −2.31 eV, dipole +0.03 eV and work of separation 0.32 J/m², with a bare ionisation energy of 5.16 eV for Cu₂ZnGeTe₄ and Te–Cu nearest across (its joined cell's furthest atom, of Cu, moved 0.98 Å)"], "bonding": "shortest distance across 2.96 Å (Te–Cu, the film's atom first); contacts within 1.17 times their covalent radii and 0.7 Å of both atoms' shortest: Te–Cu 3.0 per nm² at 2.96–3.01 Å, Te–Al 1.5 per nm² at 2.97 Å", "structure": {"cell_A": [[0.0, 5.881, 0.0], [-11.337, 0.0, 0.0], [0.0, 0.0, 57.6]], "symbols": "O Cu Al O O Cu Al O O Cu Al O O Cu Al O O Cu Al O O Cu Al O O Cu Al O O Cu Al O O Cu Al O O Cu Al O O Cu Al O O Cu Al O O Cu Al O O Cu Al O O Cu Al O O Cu Al O O Cu Al O O Cu Al O O Cu Al O O Cu Al O O Cu Al O O Cu Al O O Cu Al O O Cu Al O O Cu Al O O Cu Al O O Cu Al O O Cu Al O O Cu Al O O Cu Al O O Cu Al O O Cu Al O Te Te Cu Cu Zn Ge Te Te Te Te Cu Cu Zn Ge Te Te Te Te Cu Cu Zn Ge Te Te Te Te Cu Cu Zn Ge Te Te Te Te Cu Cu Zn Ge Te Te Te Te Cu Cu Zn Ge Te Te Te Te Cu Cu Zn Ge Te Te Te Te Cu Cu Zn Ge Te Te", "substrate_atoms": 128, "positions_from_the_learned_potential_A": [[-7.09, 2.82, 6.52], [-7.09, 1.03, 7.01], [-8.5, 3.79, 7.09], [-7.09, 5.09, 7.43], [-8.5, 3.54, 8.92], [-8.5, 1.75, 9.39], [-7.09, 4.71, 9.36], [-8.5, 5.85, 9.87], [-7.09, 4.25, 11.22], [-7.09, 2.47, 11.73], [-8.5, 5.41, 11.73], [-7.09, 0.68, 12.24], [-8.5, 4.94, 13.57], [-8.5, 3.15, 14.08], [-7.09, 0.21, 14.08], [-8.5, 1.36, 14.6], [-7.09, 5.62, 15.92], [-7.09, 3.83, 16.44], [-8.5, 0.89, 16.44], [-7.09, 2.04, 16.96], [-8.5, 0.42, 18.28], [-8.5, 4.51, 18.8], [-7.09, 1.57, 18.8], [-8.5, 2.73, 19.31], [-7.08, 1.12, 20.65], [-7.08, 5.23, 21.16], [-8.5, 2.28, 21.16], [-7.07, 3.44, 21.62], [-8.51, 1.88, 23.03], [-8.5, 0.06, 23.46], [-7.08, 3.14, 23.49], [-8.52, 4.15, 23.94], [-4.25, 2.82, 6.52], [-4.25, 1.03, 7.01], [-5.67, 3.79, 7.09], [-4.25, 5.09, 7.43], [-5.67, 3.54, 8.92], [-5.67, 1.75, 9.39], [-4.25, 4.71, 9.36], [-5.67, 5.85, 9.87], [-4.25, 4.25, 11.22], [-4.25, 2.47, 11.73], [-5.67, 5.41, 11.73], [-4.25, 0.68, 12.24], [-5.67, 4.94, 13.57], [-5.67, 3.15, 14.08], [-4.25, 0.21, 14.08], [-5.67, 1.36, 14.6], [-4.25, 5.62, 15.92], [-4.25, 3.83, 16.44], [-5.67, 0.89, 16.44], [-4.25, 2.04, 16.96], [-5.67, 0.42, 18.28], [-5.67, 4.51, 18.8], [-4.25, 1.57, 18.8], [-5.67, 2.73, 19.31], [-4.25, 1.13, 20.66], [-4.25, 5.23, 21.14], [-5.67, 2.27, 21.17], [-4.24, 3.44, 21.62], [-5.65, 1.88, 23.09], [-5.65, 0.06, 23.54], [-4.25, 3.18, 23.44], [-5.66, 4.16, 24.02], [-1.42, 2.82, 6.52], [-1.42, 1.03, 7.01], [-2.83, 3.79, 7.09], [-1.42, 5.09, 7.43], [-2.84, 3.54, 8.92], [-2.83, 1.75, 9.39], [-1.42, 4.71, 9.36], [-2.83, 5.85, 9.87], [-1.42, 4.25, 11.22], [-1.42, 2.47, 11.73], [-2.83, 5.41, 11.73], [-1.42, 0.68, 12.24], [-2.83, 4.94, 13.57], [-2.83, 3.15, 14.08], [-1.42, 0.21, 14.08], [-2.83, 1.36, 14.6], [-1.42, 5.62, 15.92], [-1.42, 3.83, 16.44], [-2.83, 0.89, 16.44], [-1.42, 2.04, 16.96], [-2.83, 0.42, 18.28], [-2.83, 4.51, 18.8], [-1.42, 1.57, 18.8], [-2.83, 2.73, 19.31], [-1.42, 1.12, 20.66], [-1.42, 5.23, 21.14], [-2.84, 2.27, 21.16], [-1.42, 3.44, 21.62], [-2.83, 1.89, 23.11], [-2.83, 0.06, 23.55], [-1.42, 3.17, 23.45], [-2.83, 4.16, 24.03], [-9.92, 2.82, 6.52], [-9.92, 1.03, 7.01], [-0.0, 3.79, 7.09], [-9.92, 5.09, 7.43], [-0.0, 3.54, 8.92], [-11.34, 1.75, 9.39], [-9.92, 4.71, 9.36], [-0.0, 5.85, 9.87], [-9.92, 4.25, 11.22], [-9.92, 2.47, 11.73], [0.0, 5.41, 11.73], [-9.92, 0.68, 12.24], [-11.34, 4.94, 13.57], [0.0, 3.15, 14.08], [-9.92, 0.21, 14.08], [0.0, 1.36, 14.6], [-9.92, 5.62, 15.92], [-9.92, 3.83, 16.44], [-11.34, 0.89, 16.44], [-9.92, 2.04, 16.96], [0.0, 0.42, 18.28], [0.0, 4.51, 18.8], [-9.92, 1.57, 18.8], [-0.0, 2.72, 19.31], [-9.92, 1.13, 20.65], [-9.92, 5.23, 21.13], [-0.0, 2.27, 21.16], [-9.94, 3.44, 21.59], [-0.01, 1.88, 23.08], [-11.32, 0.07, 23.62], [-9.93, 3.16, 23.41], [-11.34, 4.13, 24.04], [-1.84, 3.69, 50.86], [-3.91, 5.6, 51.08], [-9.69, 0.85, 49.05], [-5.4, 5.06, 49.16], [-2.97, 1.61, 49.42], [-0.04, 5.09, 49.31], [-7.47, 0.08, 48.02], [-10.33, 3.04, 47.98], [-4.6, 3.02, 47.91], [-1.79, 0.17, 47.62], [-3.25, 4.45, 46.33], [-0.29, 1.68, 46.27], [-8.87, 4.47, 46.35], [-6.07, 1.57, 46.33], [-1.8, 3.04, 44.8], [-4.6, 0.04, 44.77], [-10.26, 0.18, 44.74], [-7.48, 3.04, 44.71], [-8.85, 1.57, 43.18], [-6.03, 4.51, 43.2], [-3.22, 1.58, 43.19], [-0.37, 4.52, 43.19], [-7.46, 0.1, 41.68], [-10.27, 2.98, 41.64], [-4.59, 3.12, 41.61], [-1.81, 0.1, 41.58], [-3.18, 4.51, 40.06], [-0.37, 1.57, 40.07], [-8.89, 4.52, 40.07], [-6.03, 1.58, 40.07], [-1.8, 3.04, 38.55], [-4.6, 0.04, 38.52], [-10.26, 0.18, 38.49], [-7.48, 3.04, 38.46], [-8.85, 1.57, 36.94], [-6.03, 4.51, 36.95], [-3.22, 1.58, 36.95], [-0.37, 4.52, 36.95], [-7.46, 0.1, 35.43], [-10.27, 2.98, 35.4], [-4.59, 3.12, 35.37], [-1.81, 0.1, 35.34], [-3.18, 4.51, 33.81], [-0.37, 1.57, 33.83], [-8.89, 4.52, 33.82], [-6.03, 1.58, 33.82], [-1.8, 3.04, 32.31], [-4.6, 0.04, 32.27], [-10.26, 0.18, 32.24], [-7.48, 3.04, 32.21], [-8.9, 1.63, 30.66], [-5.96, 4.39, 30.75], [-3.21, 1.63, 30.67], [-0.41, 4.54, 30.7], [-7.42, 0.03, 29.38], [-10.24, 3.12, 29.12], [-4.64, 3.05, 29.01], [-1.86, 0.11, 29.01], [-3.97, 5.16, 27.81], [-11.22, 1.17, 27.92], [-8.64, 4.53, 27.58], [-5.63, 0.96, 27.71], [-9.72, 0.57, 26.05], [-7.47, 2.39, 26.32]], "relaxed_positions_A": [[-7.09, 2.82, 6.52], [-7.09, 1.03, 7.01], [-8.5, 3.79, 7.09], [-7.09, 5.09, 7.43], [-8.5, 3.54, 8.92], [-8.5, 1.75, 9.39], [-7.09, 4.71, 9.36], [-8.5, 5.85, 9.87], [-7.09, 4.25, 11.22], [-7.09, 2.47, 11.73], [-8.5, 5.41, 11.73], [-7.09, 0.68, 12.24], [-8.5, 4.94, 13.57], [-8.5, 3.15, 14.08], [-7.09, 0.21, 14.08], [-8.5, 1.36, 14.6], [-7.09, 5.62, 15.92], [-7.09, 3.83, 16.44], [-8.5, 0.89, 16.44], [-7.09, 2.04, 16.96], [-8.5, 0.42, 18.28], [-8.5, 4.51, 18.8], [-7.09, 1.57, 18.8], [-8.5, 2.73, 19.31], [-7.08, 1.12, 20.65], [-7.08, 5.22, 21.15], [-8.5, 2.27, 21.16], [-7.07, 3.43, 21.63], [-8.51, 1.87, 23.03], [-8.5, 0.04, 23.43], [-7.08, 3.13, 23.48], [-8.52, 4.14, 23.94], [-4.25, 2.82, 6.52], [-4.25, 1.03, 7.01], [-5.67, 3.79, 7.09], [-4.25, 5.09, 7.43], [-5.67, 3.54, 8.92], [-5.67, 1.75, 9.39], [-4.25, 4.71, 9.36], [-5.67, 5.85, 9.87], [-4.25, 4.25, 11.22], [-4.25, 2.47, 11.73], [-5.67, 5.41, 11.73], [-4.25, 0.68, 12.24], [-5.67, 4.94, 13.57], [-5.67, 3.15, 14.08], [-4.25, 0.21, 14.08], [-5.67, 1.36, 14.6], [-4.25, 5.62, 15.92], [-4.25, 3.83, 16.44], [-5.67, 0.89, 16.44], [-4.25, 2.04, 16.96], [-5.67, 0.42, 18.28], [-5.67, 4.51, 18.8], [-4.25, 1.57, 18.8], [-5.67, 2.73, 19.31], [-4.25, 1.12, 20.66], [-4.25, 5.22, 21.13], [-5.67, 2.27, 21.17], [-4.24, 3.43, 21.62], [-5.65, 1.87, 23.08], [-5.66, 0.05, 23.52], [-4.25, 3.18, 23.44], [-5.66, 4.15, 24.01], [-1.42, 2.82, 6.52], [-1.42, 1.03, 7.01], [-2.83, 3.79, 7.09], [-1.42, 5.09, 7.43], [-2.84, 3.54, 8.92], [-2.83, 1.75, 9.39], [-1.42, 4.71, 9.36], [-2.83, 5.85, 9.87], [-1.42, 4.25, 11.22], [-1.42, 2.47, 11.73], [-2.83, 5.41, 11.73], [-1.42, 0.68, 12.24], [-2.83, 4.94, 13.57], [-2.83, 3.15, 14.08], [-1.42, 0.21, 14.08], [-2.83, 1.36, 14.6], [-1.42, 5.62, 15.92], [-1.42, 3.83, 16.44], [-2.83, 0.89, 16.44], [-1.42, 2.04, 16.96], [-2.83, 0.42, 18.28], [-2.83, 4.51, 18.8], [-1.42, 1.57, 18.8], [-2.83, 2.73, 19.32], [-1.42, 1.12, 20.66], [-1.42, 5.22, 21.14], [-2.83, 2.26, 21.17], [-1.42, 3.43, 21.62], [-2.83, 1.87, 23.11], [-2.83, 0.05, 23.54], [-1.42, 3.16, 23.45], [-2.83, 4.14, 24.03], [-9.92, 2.82, 6.52], [-9.92, 1.03, 7.01], [-0.0, 3.79, 7.09], [-9.92, 5.09, 7.43], [-0.0, 3.54, 8.92], [-11.34, 1.75, 9.39], [-9.92, 4.71, 9.36], [-0.0, 5.85, 9.87], [-9.92, 4.25, 11.22], [-9.92, 2.47, 11.73], [0.0, 5.41, 11.73], [-9.92, 0.68, 12.24], [-11.34, 4.94, 13.57], [0.0, 3.15, 14.08], [-9.92, 0.21, 14.08], [0.0, 1.36, 14.6], [-9.92, 5.62, 15.92], [-9.92, 3.83, 16.44], [-11.34, 0.89, 16.44], [-9.92, 2.04, 16.96], [0.0, 0.42, 18.28], [0.0, 4.51, 18.8], [-9.92, 1.57, 18.8], [-0.01, 2.72, 19.31], [-9.92, 1.12, 20.65], [-9.92, 5.22, 21.12], [-0.0, 2.26, 21.16], [-9.94, 3.44, 21.6], [-0.01, 1.87, 23.07], [-11.33, 0.04, 23.58], [-9.93, 3.15, 23.41], [-11.33, 4.12, 24.04], [-1.84, 3.7, 50.85], [-3.91, 5.6, 51.07], [-9.69, 0.86, 49.04], [-5.4, 5.07, 49.16], [-2.96, 1.62, 49.41], [-0.04, 5.09, 49.3], [-7.47, 0.09, 48.02], [-10.33, 3.05, 47.98], [-4.6, 3.03, 47.91], [-1.78, 0.18, 47.61], [-3.25, 4.46, 46.32], [-0.29, 1.68, 46.26], [-8.87, 4.47, 46.35], [-6.07, 1.57, 46.32], [-1.79, 3.05, 44.8], [-4.6, 0.04, 44.76], [-10.26, 0.18, 44.73], [-7.48, 3.05, 44.7], [-8.85, 1.58, 43.18], [-6.03, 4.51, 43.19], [-3.21, 1.58, 43.19], [-0.36, 4.52, 43.19], [-7.46, 0.11, 41.67], [-10.27, 2.99, 41.64], [-4.59, 3.12, 41.61], [-1.81, 0.11, 41.58], [-3.18, 4.52, 40.05], [-0.36, 1.57, 40.07], [-8.88, 4.52, 40.06], [-6.03, 1.58, 40.06], [-1.79, 3.05, 38.55], [-4.6, 0.04, 38.51], [-10.26, 0.18, 38.48], [-7.48, 3.05, 38.46], [-8.85, 1.58, 36.93], [-6.03, 4.51, 36.94], [-3.21, 1.58, 36.94], [-0.36, 4.52, 36.94], [-7.46, 0.11, 35.43], [-10.27, 2.99, 35.39], [-4.59, 3.12, 35.36], [-1.81, 0.11, 35.33], [-3.18, 4.52, 33.81], [-0.36, 1.57, 33.82], [-8.88, 4.52, 33.82], [-6.03, 1.58, 33.82], [-1.79, 3.05, 32.3], [-4.6, 0.04, 32.27], [-10.26, 0.18, 32.24], [-7.48, 3.05, 32.21], [-8.89, 1.63, 30.67], [-5.96, 4.4, 30.75], [-3.21, 1.64, 30.67], [-0.41, 4.55, 30.7], [-7.43, 0.02, 29.39], [-10.25, 3.1, 29.14], [-4.64, 3.06, 29.03], [-1.86, 0.12, 29.0], [-3.96, 5.16, 27.84], [-11.23, 1.18, 27.92], [-8.65, 4.52, 27.58], [-5.63, 0.95, 27.73], [-9.73, 0.58, 26.07], [-7.47, 2.4, 26.33]], "largest_force_eV_per_A": 0.021}, "notes_on_the_results": {"known_limit": "Our DFT code often warns that a k-mesh, which is shifted off Γ, lacks the crystal's symmetry. For 107 bulk crystals with that warning, the HSE06 gaps were within 0.1 eV of VASP's. Its effect on the slabs is untested. ", "warnings": ["Cu₂ZnGeTe₄'s bare levels, and so the dipole, are those of its partly filled plane, and may be far from a real surface's. So may the line-up, where the crystals hardly bond."]}, "run_times": ["structure search with the learned potential PET-MAD and D3 (192 atoms): 354 s on 16 vCPUs (AMD EPYC).", "r²SCAN+rVV10 potentials and edges of a bulk crystal in our DFT code, 2 runs (4 to 8 atoms): 5 to 10 s each on 16 vCPUs (AMD EPYC).", "HSE06 band edges of a bulk crystal in our DFT code, 2 runs (4 to 8 atoms): 6 to 16 s each on 16 vCPUs (AMD EPYC).", "r²SCAN+rVV10 relaxation of a slab in our DFT code, 5 runs (64 to 192 atoms): 123 to 1,029 s each on 16 vCPUs (Intel Xeon).", "r²SCAN+rVV10 single point of a slab in our DFT code, 5 runs (64 to 192 atoms): 66 to 469 s each on 16 vCPUs (Intel Xeon)."]}